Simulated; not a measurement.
{"formula": "Ti5Sb3P", "space_group": "P6_3/mcm", "property": "plasma frequency and Fermi velocity", "method": {"name": "r²SCAN", "program": "The DFT code and BoltzTraP2 26.3.1", "known_error": "In our tests on 28 metals, its plasma frequencies missed the measured ones by 13% in the median and were mostly too high, most of all in the magnets Fe and FeSn, at 1.7 and 2.6 times the measured."}, "notes": ["BoltzTraP2 interpolated the bands from 952 irreducible k-points. The sums over the Fermi surface are at 300 K, without spin–orbit coupling. The plasma frequency is Drude's, unscreened. All electrons are taken to have one mean free path λ, which isn't calculated. Correlations that make electrons heavier are left out."], "structure": {"cell": {"a": 8.108, "c": 5.571}, "sites": [["Ti", "4d", "1/3", "2/3", 0], ["Ti", "6g", 0.2521, 0, 0.25], ["Sb", "6g", 0.6008, 0, 0.25], ["P", "2b", 0, 0, 0]], "relaxed_in": "r²SCAN", "starting_structure": "a guess, made by putting other elements into another crystal's structure, and relaxing or resizing it with learned potentials"}, "values": {"plasma_frequency_eV": 2.64, "rms_fermi_velocity_1e5_m_per_s": 2.59, "resistivity_times_mean_free_path_1e-16_ohm_m2": 19.5, "lowest_plasma_frequency_eV": 2.57, "highest_plasma_frequency_eV": 2.79, "resistivity_times_mean_free_path_along_best_axis_1e-16_ohm_m2": 16.9, "resistivity_times_mean_free_path_along_worst_axis_1e-16_ohm_m2": 21.1}, "ground_state": {"method": "r²SCAN", "program": "dft", "energy_above_hull_meV_per_atom": 50, "magnetic_order": "none"}, "notes_on_the_results": {"notes": ["The plasma frequency is 2.57 eV in the ab plane and 2.79 along c, with a root mean square of 2.64. On their own k-mesh, these sums have 0.70 states per eV and atom at the Fermi level.", "The resistivity times λ is 21.1 × 10⁻¹⁶ Ω m² in the ab plane and 16.9 along c, with a harmonic mean of 19.5."]}, "run_times": {"this_property": ["r²SCAN single point with band energies, 9 runs (18 atoms, 175 k-points): from 9 s (bands at 35 k-points) to 93 s (bands at 320 k-points) on 16 vCPUs, summing to 5.3 min.", "BoltzTraP2, band interpolation and Boltzmann transport, 5 runs (18 atoms, 11 bands): from 3 s (35 irreducible k-points) to 13 s (952 irreducible k-points) on 4 vCPUs, summing to 27 s.", "Together these used 87 vCPU-minutes."]}}